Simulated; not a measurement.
{"material": "Pnma MoO₃(100) on Fm-3m MgO(100)", "family": "junctions of semiconductors and insulators", "design": {"substrate": "MgO", "film": "MoO3", "fit": 1}, "method": "One abrupt interface between two stoichiometric slabs in vacuum, at 0 K, with the film strained to the substrate. Indices are on the axes of each space group's standard setting. Each crystal was relaxed beforehand in r²SCAN+rVV10 in VASP. The learned potential PET-MAD ranked its faces and endings, and with D3 chose the arrangement, and but for magnetic metals and some other magnets set the film's thinning and inner displacements and each slab's far face, which DFT holds as they are. r²SCAN+rVV10 in our DFT code (PAW, 480 eV, dipole correction) relaxed up to 6 Å on each side of the interface, and the same atoms of each slab alone, for up to three pairs of endings. The values are those of the pair with the highest work of separation less the cost of its two cuts, which is the potential's less what the bare slabs gain in DFT. Band edges are those of the unstrained bulk crystals in HSE06, plus any spin–orbit shift from r²SCAN in VASP, lined up by the atoms' potentials in each slab's middle, and followed to the interface along any field there.", "check_against_measurements": {"summary": "The valence offsets were compared with published measurements on 103 pairs, whatever face was measured, and the conduction offsets on 40, many of them derived from measured gaps. They were 0.91 and 0.93 eV off (root mean square). Half of the valence offsets were within 0.38 eV, but 19 missed by over 1 eV, and the worst by 3.9 eV. Sorted afterwards, those with a face that is said to be made neutral by a partly filled plane, or with a warning of a field, did no better than predicting no change, and those with a gap of over 6 eV were about 1.2 eV off. The work and the dipole are unchecked. About a fifth of the library was added after this comparison: most of its magnets, ordered alloys and semimetals, every crystal of over 24 atoms, and those with Pr, Nd or a noble gas.", "properties": {"valence offset": {"bar": "missed, with a mean error in a change of 0.92 eV, against a bar of 0.35 and 1.76 for predicting no change", "least_change_taken_as_resolved": "0.95 eV"}, "conduction offset": {"bar": "missed, with a mean error in a change of 0.70 eV, against a bar of 0.35 and 1.42 for predicting no change", "least_change_taken_as_resolved": "0.95 eV"}}}, "known_limit": "Our DFT code often warns that a k-mesh, which is shifted off Γ, lacks the crystal's symmetry. For 107 bulk crystals with that warning, the HSE06 gaps were within 0.1 eV of VASP's. Its effect on the slabs is untested.", "warnings": ["Nothing tests how far the two crystals would react in time, or whether this interface could be grown. Other faces, endings or oxygen contents can give very different values."], "caution": "Some of these results are doubtful; see the notes after them.", "substrate": {"formula": "MgO", "space_group": "Fm-3m", "lattice_lengths_A": [4.185, 4.185, 4.185], "face": "(100)", "cells_in_the_ending": 1, "outer_planes_before_relaxing": "MgO, MgO at 2.1 Å", "on_the_relaxed_bare_face": "each element's outermost atom lies at a depth of 0.0 Å for O and 0.0 Å for Mg", "hse06_gap_eV": 6.69, "r2scan_rvv10_gap_without_spin_orbit_coupling_eV": 5.78, "spin_orbit_coupling_included": false, "bare_ionisation_energy_eV": 6.3, "bare_electron_affinity_eV": -0.39}, "film": {"formula": "MoO3", "space_group": "Pnma", "lattice_lengths_A": [13.616, 3.687, 3.901], "face": "(100)", "cells_in_the_ending": 1, "outer_planes_before_relaxing": "O, MoO at 1.8 Å, O at 2.2 Å", "on_the_relaxed_bare_face": "each element's outermost atom lies at a depth of 0.0 Å for O and 1.7 Å for Mo", "note": "The lattice lengths are the unstrained crystal's, and the bare levels the strained film's.", "hse06_gap_eV": 3.2, "r2scan_rvv10_gap_without_spin_orbit_coupling_eV": 2.25, "spin_orbit_coupling_included": true, "bare_ionisation_energy_eV": 9.47, "bare_electron_affinity_eV": 6.26}, "fit": "5 cells of MoO₃(100) on 8 of MgO(100), with [012] along [001], in 70.0 Å² and 264 atoms; the film is strained by +1.5% and −4.1% in the plane and +0.5% along its normal", "values": {"valence_offset_eV": -1.49, "conduction_offset_eV": -4.97, "work_of_separation_J_per_m2": 0.36, "shortest_distance_across_A": 2.38, "interface_dipole_eV": 1.68, "alignment": "staggered (type II), with the lower conduction edge in MoO₃ and the higher valence edge in MgO"}, "standard_errors": {}, "definitions": {"valence_offset_eV": "The film's valence edge less the substrate's.", "conduction_offset_eV": "The film's conduction edge less the substrate's.", "work_of_separation_J_per_m2": "The energy to part the interface into two relaxed slabs, with the film still strained.", "shortest_distance_across_A": "The shortest distance between an atom of the substrate and one of the film.", "interface_dipole_eV": "How far joining raises the film's levels against the substrate's, from where a common vacuum level puts them."}, "search": ["the learned potential PET-MAD, with D3's dispersion, relaxed 32 placings, and has a work of separation of 0.92 J/m² for this one", "MgO ends, before relaxing and in one cell of its face, in MgO, MgO at 2.1 Å", "MoO₃ ends, before relaxing and in one cell of its face, in O, MoO at 1.8 Å, O at 2.2 Å"], "other_endings": [], "bonding": "shortest distance across 2.38 Å (O–Mg, the film's atom first); contacts within 1.17 times their covalent radii and 0.7 Å of both atoms' shortest: O–Mg 2.9 per nm² at 2.38–2.39 Å", "structure": {"cell_A": [[5.918, 5.918, 0.0], [-5.918, 5.918, 0.0], [0.0, 0.0, 53.76]], "symbols": "Mg O Mg O Mg O Mg O Mg O Mg O Mg O Mg O Mg O Mg O Mg O Mg O Mg O Mg O Mg O Mg O Mg O Mg O Mg O Mg O Mg O Mg O Mg O Mg O Mg O Mg O Mg O Mg O Mg O Mg O Mg O Mg O Mg O Mg O Mg O Mg O Mg O Mg O Mg O Mg O Mg O Mg O Mg O Mg O Mg O Mg O Mg O Mg O Mg O Mg O Mg O Mg O Mg O Mg O Mg O Mg O Mg O Mg O Mg O Mg O Mg O Mg O Mg O Mg O Mg O Mg O Mg O Mg O Mg O Mg O Mg O Mg O O Mo O O O O Mo O O Mo O O O O Mo O O Mo O O O O Mo O O Mo O O O O Mo O O Mo O O O O Mo O O Mo O O O O Mo O O Mo O O O O Mo O O Mo O O O O Mo O O Mo O O O O Mo O O Mo O O O O Mo O O Mo O O O O Mo O O Mo O O O O Mo O O Mo O O O O Mo O O Mo O O O O Mo O O Mo O O O O Mo O", "substrate_atoms": 144, "positions_from_the_learned_potential_A": [[2.96, 8.88, 7.28], [-1.48, 4.44, 7.27], [-1.48, 4.44, 9.37], [2.96, 8.88, 9.39], [-0.0, 5.92, 11.47], [-1.48, 4.44, 11.48], [-1.48, 4.44, 13.57], [-2.96, 5.92, 13.57], [-2.96, 2.96, 15.66], [-1.48, 4.44, 15.66], [-1.48, 4.44, 17.75], [-0.0, 2.96, 17.75], [-2.95, 2.95, 19.88], [-1.47, 4.44, 19.81], [-1.47, 4.42, 21.99], [-2.95, 2.96, 21.92], [-2.94, 2.98, 24.23], [-1.45, 4.47, 24.02], [-2.96, 5.92, 7.28], [-1.48, 7.4, 7.27], [-1.48, 7.4, 9.37], [-2.96, 5.92, 9.39], [-0.0, 8.88, 11.47], [-1.48, 7.4, 11.48], [-1.48, 7.4, 13.57], [2.96, 2.96, 13.57], [-2.96, 5.92, 15.66], [-1.48, 7.4, 15.66], [-1.48, 7.4, 17.75], [-0.0, 5.92, 17.75], [-2.96, 5.91, 19.87], [-1.48, 7.4, 19.81], [-1.47, 7.4, 21.93], [-2.95, 5.91, 21.9], [-2.93, 5.92, 24.03], [-1.48, 7.42, 23.91], [5.92, 5.92, 7.28], [1.48, 1.48, 7.27], [1.48, 1.48, 9.37], [5.92, 5.92, 9.39], [2.96, 2.96, 11.47], [1.48, 1.48, 11.48], [1.48, 1.48, 13.57], [0.0, 2.96, 13.57], [0.0, 0.0, 15.66], [1.48, 1.48, 15.66], [1.48, 1.48, 17.75], [-2.96, 5.92, 17.75], [5.91, 5.92, 19.88], [-4.44, 7.39, 19.81], [1.46, 1.47, 21.98], [-0.0, 11.83, 21.92], [0.01, 11.81, 24.18], [-4.4, 7.37, 24.01], [-0.0, 2.96, 7.28], [1.48, 4.44, 7.27], [1.48, 4.44, 9.37], [-0.0, 2.96, 9.39], [2.96, 5.92, 11.47], [1.48, 4.44, 11.48], [1.48, 4.44, 13.57], [0.0, 5.92, 13.57], [-0.0, 2.96, 15.66], [1.48, 4.44, 15.66], [1.48, 4.44, 17.75], [2.96, 2.96, 17.75], [-0.0, 2.95, 19.88], [1.48, 4.44, 19.81], [1.48, 4.44, 21.99], [0.0, 2.95, 21.92], [0.03, 2.95, 24.18], [1.48, 4.43, 24.02], [-0.0, 5.92, 7.28], [1.48, 7.4, 7.27], [1.48, 7.4, 9.37], [-0.0, 5.92, 9.39], [2.96, 8.88, 11.47], [1.48, 7.4, 11.48], [1.48, 7.4, 13.57], [0.0, 8.88, 13.57], [-0.0, 5.92, 15.66], [1.48, 7.4, 15.66], [1.48, 7.4, 17.75], [2.96, 5.92, 17.75], [0.01, 5.91, 19.87], [1.48, 7.4, 19.81], [1.51, 7.4, 22.0], [0.01, 5.92, 21.9], [-0.01, 5.93, 24.05], [1.46, 7.42, 24.04], [-0.0, 8.88, 7.28], [1.48, 10.36, 7.27], [1.48, 10.36, 9.37], [-0.0, 8.88, 9.39], [-2.96, 5.92, 11.47], [1.48, 10.36, 11.48], [-4.44, 4.44, 13.57], [-5.92, 5.92, 13.57], [-0.0, 8.88, 15.66], [-4.44, 4.44, 15.66], [-4.44, 4.44, 17.75], [-2.96, 2.96, 17.75], [0.01, 8.88, 19.87], [-4.44, 4.44, 19.81], [-4.43, 4.44, 21.99], [0.01, 8.89, 21.89], [-0.0, 8.88, 24.01], [-4.42, 4.43, 24.02], [2.96, 2.96, 7.28], [4.44, 4.44, 7.27], [4.44, 4.44, 9.37], [2.96, 2.96, 9.39], [5.92, 5.92, 11.47], [4.44, 4.44, 11.48], [4.44, 4.44, 13.57], [2.96, 5.92, 13.57], [2.96, 2.96, 15.66], [4.44, 4.44, 15.66], [4.44, 4.44, 17.75], [-0.0, 8.88, 17.75], [2.95, 2.96, 19.87], [4.44, 4.44, 19.81], [4.43, 4.46, 21.98], [2.95, 2.96, 21.89], [-2.96, 8.87, 24.0], [-1.5, 10.33, 24.01], [2.96, 5.92, 7.28], [4.44, 7.4, 7.27], [4.44, 7.4, 9.37], [2.96, 5.92, 9.39], [-0.0, 2.96, 11.47], [4.44, 7.4, 11.48], [-1.48, 1.48, 13.57], [2.96, 8.88, 13.57], [2.96, 5.92, 15.66], [-1.48, 1.48, 15.66], [4.44, 7.4, 17.75], [5.92, 5.92, 17.75], [2.96, 5.92, 19.88], [-1.48, 1.48, 19.81], [4.44, 7.4, 22.04], [2.96, 5.92, 21.92], [2.93, 5.92, 24.21], [-1.47, 1.47, 24.09], [0.34, 6.44, 46.49], [0.31, 6.38, 44.83], [-0.29, 4.73, 44.52], [-1.44, 7.15, 44.32], [-0.85, 2.98, 42.37], [-2.02, 5.4, 42.2], [-2.57, 3.74, 41.88], [-2.59, 3.68, 40.22], [-0.21, 4.86, 39.62], [-0.19, 4.93, 37.95], [-0.8, 3.03, 37.65], [-2.02, 5.34, 37.45], [-0.25, 4.75, 35.54], [-1.47, 7.07, 35.34], [-2.08, 5.15, 35.04], [-2.05, 5.23, 33.37], [0.33, 6.41, 32.79], [0.31, 6.36, 31.13], [-0.27, 4.69, 30.79], [-1.43, 7.1, 30.58], [-0.85, 2.94, 28.7], [-2.04, 5.3, 28.43], [-2.6, 3.63, 28.17], [-2.61, 3.46, 26.47], [-0.85, 2.89, 46.49], [-0.88, 2.83, 44.83], [4.44, 7.09, 44.52], [-2.62, 3.6, 44.32], [3.88, 5.35, 42.37], [2.71, 7.77, 42.2], [2.17, 6.11, 41.88], [2.15, 6.04, 40.22], [4.52, 7.22, 39.62], [-1.37, 1.38, 37.95], [3.93, 5.39, 37.65], [2.72, 7.7, 37.45], [4.48, 7.12, 35.54], [-2.66, 3.52, 35.34], [2.66, 7.52, 35.04], [2.68, 7.59, 33.37], [-0.86, 2.86, 32.79], [-0.88, 2.81, 31.12], [4.48, 7.05, 30.79], [-2.63, 3.54, 30.56], [3.94, 5.3, 28.54], [2.72, 7.68, 28.5], [2.17, 6.02, 28.13], [2.29, 5.97, 26.44], [3.89, 5.26, 46.49], [3.86, 5.2, 44.83], [3.26, 3.54, 44.52], [2.11, 5.96, 44.32], [-3.22, 7.71, 42.37], [1.53, 4.22, 42.2], [0.98, 2.56, 41.88], [0.97, 2.49, 40.22], [3.34, 3.67, 39.62], [3.36, 3.75, 37.95], [-3.17, 7.76, 37.65], [1.53, 4.15, 37.45], [3.3, 3.57, 35.54], [2.08, 5.88, 35.34], [1.48, 3.97, 35.04], [1.5, 4.04, 33.37], [3.88, 5.23, 32.79], [3.86, 5.17, 31.13], [3.29, 3.5, 30.78], [2.12, 5.9, 30.56], [-3.19, 7.7, 28.51], [1.55, 4.18, 28.43], [0.93, 2.5, 28.18], [0.71, 2.5, 26.49], [-3.22, 7.63, 46.49], [-3.24, 7.56, 44.83], [-3.84, 5.91, 44.52], [0.93, 2.41, 44.32], [1.51, 10.08, 42.37], [0.35, 0.67, 42.2], [-0.2, 10.84, 41.88], [-0.22, 10.78, 40.22], [-3.76, 6.04, 39.62], [-3.74, 6.12, 37.95], [1.56, 10.13, 37.65], [0.35, 0.6, 37.45], [-3.81, 5.94, 35.54], [0.9, 2.33, 35.34], [0.29, 0.42, 35.04], [0.32, 0.49, 33.37], [-3.22, 7.59, 32.79], [-3.24, 7.54, 31.13], [-3.81, 5.87, 30.77], [0.95, 2.37, 30.57], [1.49, 10.03, 28.52], [0.39, 0.63, 28.51], [-0.19, 10.83, 28.04], [-0.14, 11.03, 26.36], [1.52, 9.99, 46.49], [1.49, 9.93, 44.83], [0.89, 8.28, 44.52], [-0.26, 10.7, 44.32], [0.33, 6.53, 42.37], [-0.84, 8.95, 42.2], [-1.38, 7.29, 41.88], [-1.4, 7.23, 40.22], [0.97, 8.41, 39.62], [1.0, 8.49, 37.95], [0.38, 6.58, 37.65], [-0.83, 8.89, 37.45], [0.93, 8.3, 35.54], [-0.29, 10.62, 35.34], [-0.89, 8.71, 35.04], [-0.87, 8.78, 33.37], [1.51, 9.96, 32.79], [1.48, 9.91, 31.13], [0.92, 8.23, 30.78], [-0.25, 10.62, 30.6], [0.35, 6.5, 28.53], [-0.82, 8.91, 28.07], [-1.4, 7.2, 28.06], [-1.46, 6.86, 26.42]], "relaxed_positions_A": [[2.96, 8.88, 7.28], [-1.48, 4.44, 7.27], [-1.48, 4.44, 9.37], [2.96, 8.88, 9.39], [-0.0, 5.92, 11.47], [-1.48, 4.44, 11.48], [-1.48, 4.44, 13.57], [-2.96, 5.92, 13.57], [-2.96, 2.96, 15.66], [-1.48, 4.44, 15.66], [-1.48, 4.44, 17.75], [0.0, 2.96, 17.75], [-2.96, 2.96, 19.86], [-1.48, 4.44, 19.85], [-1.47, 4.43, 21.97], [-2.95, 2.96, 21.96], [-2.95, 2.98, 24.16], [-1.46, 4.46, 24.05], [-2.96, 5.92, 7.28], [-1.48, 7.4, 7.27], [-1.48, 7.4, 9.37], [-2.96, 5.92, 9.39], [-0.0, 8.88, 11.47], [-1.48, 7.4, 11.48], [-1.48, 7.4, 13.57], [2.96, 2.96, 13.57], [-2.96, 5.92, 15.66], [-1.48, 7.4, 15.66], [-1.48, 7.4, 17.75], [0.0, 5.92, 17.75], [-2.96, 5.91, 19.85], [-1.48, 7.4, 19.84], [-1.48, 7.4, 21.93], [-2.96, 5.91, 21.93], [-2.95, 5.92, 24.02], [-1.49, 7.42, 23.96], [5.92, 5.92, 7.28], [1.48, 1.48, 7.27], [1.48, 1.48, 9.37], [5.92, 5.92, 9.39], [2.96, 2.96, 11.47], [1.48, 1.48, 11.48], [1.48, 1.48, 13.57], [0.0, 2.96, 13.57], [0.0, 0.0, 15.66], [1.48, 1.48, 15.66], [1.48, 1.48, 17.75], [-2.96, 5.92, 17.75], [5.91, 5.92, 19.86], [-4.44, 7.4, 19.85], [1.47, 1.47, 21.96], [-0.01, 11.83, 21.96], [-0.0, 11.81, 24.13], [-4.41, 7.37, 24.03], [-0.0, 2.96, 7.28], [1.48, 4.44, 7.27], [1.48, 4.44, 9.37], [-0.0, 2.96, 9.39], [2.96, 5.92, 11.47], [1.48, 4.44, 11.48], [1.48, 4.44, 13.57], [0.0, 5.92, 13.57], [0.0, 2.96, 15.66], [1.48, 4.44, 15.66], [1.48, 4.44, 17.75], [2.96, 2.96, 17.75], [-0.0, 2.96, 19.86], [1.48, 4.44, 19.85], [1.48, 4.44, 21.97], [-0.0, 2.95, 21.96], [0.02, 2.95, 24.13], [1.47, 4.43, 24.05], [-0.0, 5.92, 7.28], [1.48, 7.4, 7.27], [1.48, 7.4, 9.37], [-0.0, 5.92, 9.39], [2.96, 8.88, 11.47], [1.48, 7.4, 11.48], [1.48, 7.4, 13.57], [0.0, 8.88, 13.57], [0.0, 5.92, 15.66], [1.48, 7.4, 15.66], [1.48, 7.4, 17.75], [2.96, 5.92, 17.75], [0.0, 5.92, 19.85], [1.48, 7.4, 19.85], [1.49, 7.4, 21.98], [0.01, 5.92, 21.93], [-0.01, 5.93, 24.04], [1.46, 7.41, 24.07], [-0.0, 8.88, 7.28], [1.48, 10.36, 7.27], [1.48, 10.36, 9.37], [-0.0, 8.88, 9.39], [-2.96, 5.92, 11.47], [1.48, 10.36, 11.48], [-4.44, 4.44, 13.57], [-5.92, 5.92, 13.57], [0.0, 8.88, 15.66], [-4.44, 4.44, 15.66], [-4.44, 4.44, 17.75], [-2.96, 2.96, 17.75], [0.0, 8.88, 19.85], [-4.44, 4.44, 19.85], [-4.43, 4.44, 21.97], [0.0, 8.89, 21.93], [-0.01, 8.88, 24.02], [-4.43, 4.44, 24.05], [2.96, 2.96, 7.28], [4.44, 4.44, 7.27], [4.44, 4.44, 9.37], [2.96, 2.96, 9.39], [5.92, 5.92, 11.47], [4.44, 4.44, 11.48], [4.44, 4.44, 13.57], [2.96, 5.92, 13.57], [2.96, 2.96, 15.66], [4.44, 4.44, 15.66], [4.44, 4.44, 17.75], [0.0, 8.88, 17.75], [2.95, 2.96, 19.85], [4.44, 4.44, 19.85], [4.43, 4.45, 21.96], [2.95, 2.96, 21.92], [-2.96, 8.87, 24.0], [-1.5, 10.34, 24.04], [2.96, 5.92, 7.28], [4.44, 7.4, 7.27], [4.44, 7.4, 9.37], [2.96, 5.92, 9.39], [-0.0, 2.96, 11.47], [4.44, 7.4, 11.48], [-1.48, 1.48, 13.57], [2.96, 8.88, 13.57], [2.96, 5.92, 15.66], [-1.48, 1.48, 15.66], [4.44, 7.4, 17.75], [5.92, 5.92, 17.75], [2.96, 5.92, 19.86], [-1.48, 1.48, 19.85], [4.44, 7.4, 22.01], [2.96, 5.92, 21.96], [2.93, 5.92, 24.15], [-1.48, 1.47, 24.11], [0.32, 6.45, 46.43], [0.29, 6.39, 44.76], [-0.31, 4.73, 44.45], [-1.45, 7.15, 44.26], [-0.87, 2.99, 42.31], [-2.04, 5.41, 42.13], [-2.58, 3.75, 41.82], [-2.6, 3.68, 40.15], [-0.23, 4.86, 39.56], [-0.2, 4.94, 37.89], [-0.82, 3.03, 37.58], [-2.03, 5.34, 37.39], [-0.27, 4.76, 35.47], [-1.49, 7.07, 35.27], [-2.09, 5.16, 34.97], [-2.06, 5.23, 33.3], [0.31, 6.42, 32.72], [0.29, 6.34, 31.05], [-0.27, 4.68, 30.75], [-1.43, 7.11, 30.5], [-0.86, 2.95, 28.68], [-2.03, 5.32, 28.42], [-2.6, 3.64, 28.15], [-2.66, 3.5, 26.47], [-0.86, 2.9, 46.43], [-0.89, 2.83, 44.76], [4.43, 7.1, 44.45], [-2.64, 3.6, 44.26], [3.87, 5.35, 42.31], [2.7, 7.78, 42.13], [2.15, 6.12, 41.82], [2.13, 6.05, 40.15], [4.51, 7.23, 39.56], [-1.39, 1.39, 37.89], [3.92, 5.4, 37.58], [2.7, 7.71, 37.39], [4.47, 7.13, 35.47], [-2.67, 3.52, 35.27], [2.65, 7.53, 34.97], [2.67, 7.6, 33.3], [-0.87, 2.86, 32.72], [-0.9, 2.79, 31.05], [4.48, 7.04, 30.76], [-2.62, 3.55, 30.55], [3.91, 5.31, 28.65], [2.72, 7.71, 28.49], [2.19, 6.02, 28.14], [2.31, 5.98, 26.46], [3.87, 5.27, 46.43], [3.84, 5.2, 44.76], [3.25, 3.55, 44.45], [2.1, 5.97, 44.26], [-3.24, 7.72, 42.31], [1.51, 4.23, 42.13], [0.97, 2.56, 41.82], [0.95, 2.5, 40.15], [3.33, 3.68, 39.56], [3.35, 3.76, 37.89], [-3.19, 7.77, 37.58], [1.52, 4.16, 37.39], [3.28, 3.57, 35.47], [2.06, 5.89, 35.27], [1.46, 3.98, 34.97], [1.49, 4.05, 33.3], [3.86, 5.23, 32.72], [3.84, 5.16, 31.05], [3.3, 3.49, 30.74], [2.12, 5.9, 30.55], [-3.21, 7.7, 28.53], [1.54, 4.18, 28.39], [0.94, 2.49, 28.14], [0.71, 2.49, 26.47], [-3.23, 7.63, 46.43], [-3.26, 7.57, 44.76], [-3.86, 5.92, 44.45], [0.91, 2.42, 44.26], [1.5, 10.09, 42.31], [0.33, 0.67, 42.13], [-0.21, 10.85, 41.82], [-0.23, 10.78, 40.15], [-3.78, 6.05, 39.56], [-3.75, 6.12, 37.89], [1.55, 10.14, 37.58], [0.34, 0.61, 37.39], [-3.82, 5.94, 35.47], [0.88, 2.34, 35.27], [0.28, 0.43, 34.97], [0.3, 0.5, 33.3], [-3.24, 7.6, 32.72], [-3.26, 7.53, 31.05], [-3.81, 5.87, 30.74], [0.95, 2.39, 30.54], [1.51, 10.04, 28.64], [0.37, 0.64, 28.51], [-0.19, 10.8, 28.12], [-0.16, 10.93, 26.44], [1.51, 10.0, 46.43], [1.48, 9.94, 44.76], [0.88, 8.28, 44.45], [-0.27, 10.7, 44.26], [0.32, 6.54, 42.31], [-0.85, 8.96, 42.13], [-1.4, 7.3, 41.82], [-1.42, 7.23, 40.15], [0.96, 8.41, 39.56], [0.98, 8.49, 37.89], [0.37, 6.58, 37.58], [-0.85, 8.89, 37.39], [0.91, 8.31, 35.47], [-0.3, 10.62, 35.27], [-0.91, 8.71, 34.97], [-0.88, 8.78, 33.3], [1.5, 9.97, 32.72], [1.47, 9.89, 31.06], [0.92, 8.23, 30.75], [-0.24, 10.64, 30.55], [0.36, 6.5, 28.64], [-0.82, 8.93, 28.24], [-1.37, 7.2, 28.14], [-1.3, 6.93, 26.49]], "largest_force_eV_per_A": 0.046}, "notes_on_the_results": {"warnings": ["The joined cell has next to no gap in r²SCAN, so the offsets depend on how the states there are filled."]}, "run_times": ["structure search with the learned potential PET-MAD and D3 (264 atoms): 466 s on 16 vCPUs (Intel Xeon).", "r²SCAN+rVV10 potentials and edges of a bulk crystal in our DFT code, 2 runs (2 to 16 atoms): 6 s each on 16 vCPUs (AMD EPYC, Intel Xeon).", "HSE06 band edges of a bulk crystal in our DFT code, 2 runs (2 to 16 atoms): 4 to 13 s each on 16 vCPUs (AMD EPYC, Intel Xeon).", "r²SCAN+rVV10 relaxation of a slab in our DFT code, 3 runs (120 to 264 atoms): 53 to 1,116 s each on 16 vCPUs (AMD EPYC).", "r²SCAN+rVV10 single point of a slab in our DFT code (264 atoms): 471 s on 60 vCPUs (AMD EPYC).", "r²SCAN+rVV10 single point of a slab in our DFT code, 2 runs (120 to 144 atoms): 60 to 97 s each on 16 vCPUs (AMD EPYC, Intel Xeon)."]}